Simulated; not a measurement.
{"material": "P2/c ZnWO₄(110) on Pnma Sr₃SiO(100)", "family": "junctions of semiconductors and insulators", "design": {"substrate": "Sr3SiO", "film": "ZnWO4", "fit": 1}, "method": "One abrupt interface between two stoichiometric slabs in vacuum, at 0 K, with the film strained to the substrate. Indices are on the axes of each space group's standard setting. Each crystal was relaxed beforehand in r²SCAN+rVV10 in VASP. The learned potential PET-MAD ranked its faces and endings, and with D3 chose the arrangement, and but for magnetic metals and some other magnets set the film's thinning and inner displacements and each slab's far face, which DFT holds as they are. r²SCAN+rVV10 in our DFT code (PAW, 480 eV, dipole correction) relaxed up to 6 Å on each side of the interface, and the same atoms of each slab alone, for up to three pairs of endings. The values are those of the pair with the highest work of separation less the cost of its two cuts, which is the potential's less what the bare slabs gain in DFT. Band edges are those of the unstrained bulk crystals in HSE06, plus any spin–orbit shift from r²SCAN in VASP, lined up by the atoms' potentials in each slab's middle, and followed to the interface along any field there.", "check_against_measurements": {"summary": "The valence offsets were compared with published measurements on 103 pairs, whatever face was measured, and the conduction offsets on 40, many of them derived from measured gaps. They were 0.91 and 0.93 eV off (root mean square). Half of the valence offsets were within 0.38 eV, but 19 missed by over 1 eV, and the worst by 3.9 eV. Sorted afterwards, those with a face that is said to be made neutral by a partly filled plane, or with a warning of a field, did no better than predicting no change, and those with a gap of over 6 eV were about 1.2 eV off. The work and the dipole are unchecked. About a fifth of the library was added after this comparison: most of its magnets, ordered alloys and semimetals, every crystal of over 24 atoms, and those with Pr, Nd or a noble gas.", "properties": {"valence offset": {"bar": "missed, with a mean error in a change of 0.92 eV, against a bar of 0.35 and 1.76 for predicting no change", "least_change_taken_as_resolved": "0.95 eV"}, "conduction offset": {"bar": "missed, with a mean error in a change of 0.70 eV, against a bar of 0.35 and 1.42 for predicting no change", "least_change_taken_as_resolved": "0.95 eV"}}}, "warnings": ["Nothing tests how far the two crystals would react in time, or whether this interface could be grown. Other faces, endings or oxygen contents can give very different values."], "caution": "Some of these results are doubtful; see the notes after them.", "substrate": {"formula": "Sr3SiO", "space_group": "Pnma", "lattice_lengths_A": [7.107, 10.057, 7.12], "face": "(100)", "cells_in_the_ending": 1, "outer_planes_before_relaxing": "Sr₂, Sr₂Si₂O₂ at 1.6 Å", "on_the_relaxed_bare_face": "each element's outermost atom lies at a depth of 0.0 Å for Sr, 1.3 Å for O and 1.5 Å for Si", "hse06_gap_eV": 0.68, "r2scan_rvv10_gap_without_spin_orbit_coupling_eV": 0.47, "spin_orbit_coupling_included": true, "bare_ionisation_energy_eV": 2.04, "bare_electron_affinity_eV": 1.36}, "film": {"formula": "ZnWO4", "space_group": "P2/c", "lattice_lengths_A": [4.661, 5.689, 4.908], "face": "(110)", "cells_in_the_ending": 1, "outer_planes_before_relaxing": "ZnWO₂, O₂ at 0.8 Å, O₂ at 2.0 Å, ZnWO₂ at 2.7 Å", "on_the_relaxed_bare_face": "each element's outermost atom lies at a depth of 0.0 Å for O, 0.7 Å for Zn and 0.8 Å for W", "note": "The lattice lengths are the unstrained crystal's, and the bare levels the strained film's.", "hse06_gap_eV": 4.35, "r2scan_rvv10_gap_without_spin_orbit_coupling_eV": 3.26, "spin_orbit_coupling_included": true, "bare_ionisation_energy_eV": 8.52, "bare_electron_affinity_eV": 4.17}, "fit": "2 cells of ZnWO₄(110) on 1 of Sr₃SiO(100), with [1-10] along [001], in 71.6 Å² and 190 atoms; the film is strained by +2.5% and −3.2% in the plane and +1.1% along its normal", "values": {"valence_offset_eV": -4.33, "conduction_offset_eV": -0.67, "work_of_separation_J_per_m2": 2.13, "shortest_distance_across_A": 2.22, "interface_dipole_eV": 2.15, "alignment": "staggered (type II), with the lower conduction edge in ZnWO₄ and the higher valence edge in Sr₃SiO"}, "standard_errors": {"valence_offset_eV": 0.2, "conduction_offset_eV": 0.2, "interface_dipole_eV": 0.2}, "definitions": {"valence_offset_eV": "The film's valence edge less the substrate's.", "conduction_offset_eV": "The film's conduction edge less the substrate's.", "work_of_separation_J_per_m2": "The energy to part the interface into two relaxed slabs, with the film still strained.", "shortest_distance_across_A": "The shortest distance between an atom of the substrate and one of the film.", "interface_dipole_eV": "How far joining raises the film's levels against the substrate's, from where a common vacuum level puts them.", "standard_errors": "Rough allowances for tied endings, a field in a slab, charge in r²SCAN's bands or a semimetal's gap on the k-mesh. They aren't statistical, and leave out the method's own error."}, "search": ["the learned potential PET-MAD, with D3's dispersion, relaxed 32 placings of 2 pairs of endings, and has a work of separation of 2.27 J/m² for this one", "Sr₃SiO ends, before relaxing and in one cell of its face, in Sr₂, Sr₂Si₂O₂ at 1.6 Å", "ZnWO₄ ends, before relaxing and in one cell of its face, in ZnWO₂, O₂ at 0.8 Å, O₂ at 2.0 Å, ZnWO₂ at 2.7 Å"], "other_endings": ["in the same DFT with ZnWO₄ ending in O, O at 1.1 Å, ZnWO₂ at 1.8 Å, ZnWO₂ at 2.8 Å (the cut goes through a plane of O₂, and leaves it partly filled, with O), which ranks 0.27 J/m² behind: valence offset −4.31 eV, conduction offset −0.65 eV, dipole +3.25 eV and work of separation 1.78 J/m², with a bare ionisation energy of 9.60 eV for ZnWO₄ and Zn–Si nearest across (its joined cell's furthest atom, of Zn, moved 2.57 Å; less sure, for charge in r²SCAN's own bands, a rearranged joined cell and the start of a reaction or of mixing)"], "bonding": "shortest distance across 2.22 Å (Zn–Si, the film's atom first); contacts within 1.17 times their covalent radii and 0.7 Å of both atoms' shortest: Zn–Si 2.8 per nm² at 2.22 Å, O–Sr 16.8 per nm² at 2.42–2.75 Å", "structure": {"cell_A": [[7.12, 0.0, 0.0], [0.0, 10.057, 0.0], [0.0, 0.0, 56.0]], "symbols": "Sr Sr Si Sr O O Sr Si Sr Sr Sr Sr Si Sr O O Sr Si Sr Sr Sr Sr Si Sr O O Sr Si Sr Sr Sr Sr Si Sr O O Sr Si Sr Sr Sr Sr Si Sr O O Sr Si Sr Sr Sr Sr Si Sr O O Sr Si Sr Sr Sr Sr Si Sr O O Sr Si Sr Sr O O Zn W O O O O W Zn O O O O Zn W O O O O W Zn O O O O Zn W O O O O W Zn O O O O Zn W O O O O W Zn O O O O Zn W O O O O W Zn O O O O Zn W O O O O W Zn O O O O Zn W O O O O W Zn O O O O Zn W O O O O W Zn O O O O Zn W O O O O W Zn O O O O Zn W O O O O W Zn O O", "substrate_atoms": 70, "positions_from_the_learned_potential_A": [[1.29, 0.06, 6.51], [1.29, 4.97, 6.51], [0.22, 7.54, 7.94], [3.93, 2.52, 7.58], [3.38, 0.05, 7.8], [3.38, 4.97, 7.8], [3.5, 7.54, 7.83], [0.12, 2.51, 8.06], [5.57, 9.89, 9.25], [5.58, 5.19, 9.25], [2.04, 0.25, 9.86], [2.04, 4.78, 9.86], [3.63, 7.54, 11.21], [6.74, 2.51, 11.34], [7.11, 0.01, 11.36], [7.11, 5.01, 11.36], [0.33, 7.54, 11.33], [3.57, 2.52, 11.52], [5.16, 9.77, 12.93], [5.16, 5.32, 12.93], [1.6, 0.29, 13.29], [1.6, 4.74, 13.29], [7.1, 7.54, 14.77], [3.96, 2.51, 14.84], [3.56, 0.0, 14.89], [3.56, 5.03, 14.89], [3.16, 7.54, 14.93], [0.02, 2.51, 15.0], [5.52, 9.77, 16.49], [5.52, 5.32, 16.49], [1.96, 0.29, 16.84], [1.96, 4.74, 16.84], [3.58, 7.54, 18.32], [6.72, 2.51, 18.4], [0.0, 0.0, 18.44], [0.0, 5.03, 18.44], [0.4, 7.54, 18.49], [3.54, 2.51, 18.56], [5.16, 9.77, 20.04], [5.16, 5.32, 20.04], [1.6, 0.29, 20.39], [1.6, 4.74, 20.39], [7.1, 7.54, 21.88], [3.96, 2.51, 21.95], [3.56, 0.0, 21.99], [3.56, 5.03, 21.99], [3.16, 7.54, 22.04], [0.02, 2.51, 22.11], [5.52, 9.77, 23.59], [5.52, 5.32, 23.59], [1.96, 0.29, 23.95], [1.96, 4.74, 23.95], [3.56, 7.55, 25.32], [6.84, 2.51, 25.47], [0.01, 10.04, 25.5], [0.01, 5.03, 25.5], [0.35, 7.54, 25.49], [3.58, 2.52, 25.48], [5.07, 9.94, 27.09], [5.05, 5.15, 27.07], [1.46, 0.08, 27.71], [1.44, 4.93, 27.74], [6.81, 7.48, 28.54], [3.58, 2.53, 29.0], [3.54, 0.06, 28.92], [3.54, 5.12, 28.93], [3.41, 7.56, 29.07], [6.73, 2.44, 28.55], [5.45, 0.05, 31.17], [5.44, 5.1, 31.16], [2.15, 6.73, 49.42], [5.34, 6.22, 49.49], [0.21, 6.53, 48.84], [3.72, 6.2, 48.69], [3.37, 4.53, 48.28], [6.68, 3.24, 48.23], [4.01, 7.07, 47.16], [0.54, 5.5, 47.12], [6.78, 3.9, 46.61], [3.25, 3.83, 46.44], [5.17, 4.62, 46.28], [1.47, 2.98, 46.24], [6.4, 7.33, 45.54], [2.71, 5.65, 45.43], [4.68, 6.36, 45.24], [1.1, 6.42, 45.17], [0.2, 4.85, 44.71], [3.78, 3.12, 44.52], [1.25, 7.15, 43.56], [4.82, 5.45, 43.4], [3.9, 3.88, 42.92], [0.35, 3.92, 42.89], [2.28, 4.64, 42.67], [5.75, 2.96, 42.61], [3.56, 7.33, 41.85], [7.02, 5.64, 41.78], [1.83, 6.37, 41.57], [5.4, 6.41, 41.54], [4.48, 4.83, 41.05], [0.94, 3.13, 40.89], [5.51, 7.13, 39.92], [1.96, 5.43, 39.76], [1.04, 3.85, 39.27], [4.61, 3.89, 39.24], [6.55, 4.61, 39.03], [2.89, 2.94, 38.96], [0.7, 7.3, 38.2], [4.16, 5.62, 38.14], [6.09, 6.34, 37.92], [2.54, 6.38, 37.89], [1.62, 4.81, 37.41], [5.2, 3.1, 37.24], [2.64, 7.13, 36.27], [6.28, 5.42, 36.06], [5.33, 3.84, 35.64], [1.72, 3.87, 35.68], [3.72, 4.59, 35.39], [0.02, 2.91, 35.23], [4.96, 7.31, 34.52], [1.26, 5.53, 34.32], [3.21, 6.39, 34.47], [6.75, 6.34, 34.16], [5.79, 4.84, 33.7], [2.26, 3.08, 33.74], [6.85, 6.94, 32.46], [3.34, 5.66, 32.54], [2.44, 4.13, 32.34], [0.24, 2.56, 30.69], [0.88, 4.33, 31.46], [3.6, 3.25, 31.33], [2.15, 1.71, 49.42], [5.34, 1.19, 49.49], [0.21, 1.5, 48.84], [3.72, 1.17, 48.69], [3.37, 9.56, 48.28], [6.68, 8.27, 48.23], [4.01, 2.04, 47.16], [0.54, 0.48, 47.12], [6.78, 8.93, 46.61], [3.25, 8.86, 46.44], [5.17, 9.65, 46.28], [1.47, 8.01, 46.24], [6.4, 2.3, 45.54], [2.71, 0.62, 45.43], [4.68, 1.33, 45.24], [1.1, 1.39, 45.17], [0.2, 9.88, 44.71], [3.78, 8.15, 44.52], [1.25, 2.12, 43.56], [4.82, 0.43, 43.4], [3.9, 8.91, 42.92], [0.35, 8.95, 42.89], [2.28, 9.66, 42.67], [5.75, 7.99, 42.61], [3.56, 2.3, 41.85], [7.02, 0.62, 41.78], [1.83, 1.34, 41.57], [5.4, 1.38, 41.54], [4.48, 9.86, 41.05], [0.94, 8.16, 40.89], [5.51, 2.1, 39.92], [1.96, 0.4, 39.76], [1.04, 8.88, 39.27], [4.61, 8.92, 39.24], [6.55, 9.64, 39.03], [2.89, 7.96, 38.96], [0.7, 2.27, 38.2], [4.16, 0.59, 38.14], [6.09, 1.31, 37.92], [2.54, 1.36, 37.89], [1.62, 9.84, 37.41], [5.2, 8.13, 37.24], [2.64, 2.1, 36.27], [6.28, 0.39, 36.06], [5.33, 8.87, 35.64], [1.72, 8.89, 35.68], [3.72, 9.62, 35.39], [0.01, 7.93, 35.23], [4.96, 2.28, 34.52], [1.27, 0.5, 34.31], [3.22, 1.37, 34.48], [6.76, 1.31, 34.17], [5.79, 9.87, 33.7], [2.26, 8.1, 33.76], [6.86, 1.9, 32.46], [3.35, 0.64, 32.55], [2.44, 9.17, 32.37], [0.24, 7.59, 30.69], [0.88, 9.36, 31.48], [3.6, 8.28, 31.36]], "relaxed_positions_A": [[1.29, 0.06, 6.51], [1.29, 4.97, 6.51], [0.22, 7.54, 7.94], [3.93, 2.52, 7.58], [3.38, 0.05, 7.8], [3.38, 4.97, 7.8], [3.5, 7.54, 7.83], [0.12, 2.51, 8.06], [5.57, 9.89, 9.25], [5.58, 5.19, 9.25], [2.04, 0.25, 9.86], [2.04, 4.78, 9.86], [3.63, 7.54, 11.21], [6.74, 2.51, 11.34], [7.11, 0.01, 11.36], [7.11, 5.01, 11.36], [0.33, 7.54, 11.33], [3.57, 2.52, 11.52], [5.16, 9.77, 12.93], [5.16, 5.32, 12.93], [1.6, 0.29, 13.29], [1.6, 4.74, 13.29], [7.1, 7.54, 14.77], [3.96, 2.51, 14.84], [3.56, 0.0, 14.89], [3.56, 5.03, 14.89], [3.16, 7.54, 14.93], [0.02, 2.51, 15.0], [5.52, 9.77, 16.49], [5.52, 5.32, 16.49], [1.96, 0.29, 16.84], [1.96, 4.74, 16.84], [3.58, 7.54, 18.32], [6.72, 2.51, 18.4], [0.0, 0.0, 18.44], [0.0, 5.03, 18.44], [0.4, 7.54, 18.49], [3.54, 2.51, 18.56], [5.16, 9.77, 20.04], [5.16, 5.32, 20.04], [1.6, 0.29, 20.39], [1.6, 4.74, 20.39], [7.1, 7.54, 21.88], [3.96, 2.51, 21.95], [3.56, 0.0, 21.99], [3.56, 5.03, 21.99], [3.16, 7.54, 22.04], [0.02, 2.51, 22.11], [5.52, 9.77, 23.59], [5.52, 5.32, 23.59], [1.96, 0.29, 23.95], [1.96, 4.74, 23.95], [3.55, 7.54, 25.41], [6.86, 2.51, 25.44], [0.02, 10.04, 25.5], [0.01, 5.03, 25.51], [0.32, 7.53, 25.46], [3.56, 2.51, 25.56], [5.08, 9.95, 27.09], [5.06, 5.12, 27.07], [1.48, 0.07, 27.68], [1.46, 4.93, 27.7], [6.76, 7.46, 28.57], [3.54, 2.52, 28.98], [3.58, 0.04, 28.96], [3.57, 5.09, 28.96], [3.42, 7.54, 29.01], [6.69, 2.42, 28.59], [5.44, 0.07, 31.05], [5.46, 5.09, 31.04], [2.13, 6.74, 49.43], [5.32, 6.23, 49.51], [0.2, 6.54, 48.86], [3.7, 6.2, 48.7], [3.35, 4.53, 48.3], [6.66, 3.25, 48.25], [3.99, 7.08, 47.17], [0.52, 5.51, 47.14], [6.76, 3.91, 46.62], [3.23, 3.84, 46.45], [5.15, 4.63, 46.3], [1.45, 2.99, 46.26], [6.38, 7.33, 45.55], [2.69, 5.65, 45.44], [4.66, 6.36, 45.26], [1.08, 6.43, 45.19], [0.18, 4.86, 44.72], [3.76, 3.13, 44.54], [1.23, 7.16, 43.58], [4.8, 5.46, 43.42], [3.88, 3.89, 42.93], [0.33, 3.93, 42.91], [2.26, 4.64, 42.69], [5.73, 2.97, 42.63], [3.54, 7.33, 41.86], [7.0, 5.65, 41.8], [1.81, 6.37, 41.58], [5.38, 6.42, 41.56], [4.46, 4.84, 41.07], [0.92, 3.14, 40.91], [5.49, 7.14, 39.93], [1.94, 5.44, 39.77], [1.02, 3.86, 39.29], [4.59, 3.9, 39.26], [6.53, 4.62, 39.04], [2.87, 2.94, 38.98], [0.68, 7.31, 38.21], [4.14, 5.63, 38.15], [6.07, 6.35, 37.94], [2.52, 6.39, 37.91], [1.6, 4.82, 37.42], [5.18, 3.11, 37.26], [2.64, 7.14, 36.3], [6.26, 5.42, 36.11], [5.32, 3.86, 35.65], [1.7, 3.9, 35.64], [3.69, 4.61, 35.42], [0.0, 2.93, 35.27], [4.95, 7.33, 34.54], [1.26, 5.58, 34.4], [3.21, 6.41, 34.45], [6.75, 6.36, 34.17], [5.79, 4.86, 33.74], [2.27, 3.1, 33.74], [6.87, 6.95, 32.49], [3.35, 5.66, 32.55], [2.48, 4.12, 32.3], [0.33, 2.54, 30.67], [0.91, 4.34, 31.46], [3.64, 3.23, 31.3], [2.13, 1.71, 49.43], [5.32, 1.2, 49.51], [0.2, 1.51, 48.86], [3.7, 1.17, 48.7], [3.35, 9.56, 48.3], [6.66, 8.27, 48.25], [3.99, 2.05, 47.17], [0.52, 0.48, 47.14], [6.76, 8.94, 46.62], [3.23, 8.87, 46.45], [5.15, 9.66, 46.3], [1.45, 8.02, 46.26], [6.38, 2.3, 45.55], [2.69, 0.62, 45.44], [4.66, 1.34, 45.26], [1.08, 1.4, 45.19], [0.18, 9.88, 44.72], [3.76, 8.15, 44.54], [1.23, 2.13, 43.58], [4.8, 0.43, 43.42], [3.88, 8.91, 42.93], [0.33, 8.95, 42.91], [2.26, 9.67, 42.69], [5.73, 8.0, 42.63], [3.54, 2.31, 41.86], [7.0, 0.62, 41.8], [1.81, 1.35, 41.58], [5.38, 1.39, 41.56], [4.46, 9.87, 41.07], [0.92, 8.16, 40.91], [5.49, 2.11, 39.93], [1.94, 0.41, 39.77], [1.02, 8.89, 39.29], [4.59, 8.93, 39.26], [6.53, 9.65, 39.04], [2.87, 7.97, 38.98], [0.68, 2.28, 38.21], [4.14, 0.6, 38.15], [6.07, 1.32, 37.94], [2.52, 1.36, 37.91], [1.6, 9.84, 37.42], [5.18, 8.14, 37.26], [2.64, 2.11, 36.3], [6.26, 0.4, 36.11], [5.32, 8.89, 35.65], [1.7, 8.93, 35.65], [3.69, 9.64, 35.42], [-0.0, 7.96, 35.27], [4.95, 2.3, 34.53], [1.26, 0.55, 34.39], [3.21, 1.38, 34.45], [6.75, 1.34, 34.17], [5.79, 9.89, 33.74], [2.27, 8.12, 33.75], [6.87, 1.93, 32.48], [3.35, 0.64, 32.56], [2.46, 9.16, 32.33], [0.3, 7.59, 30.69], [0.89, 9.38, 31.48], [3.61, 8.27, 31.32]], "largest_force_eV_per_A": 0.056}, "notes_on_the_results": {"warnings": ["In r²SCAN's narrower gaps the two crystals' bands overlap, so charge that passes between them may make the offsets too small.", "The joined cell has rearranged, moving an atom of Zn in ZnWO₄ by 2.4 Å, and another search could end elsewhere.", "The crystals have begun to react or mix, and the values include that. These atoms have lost at least half of their shortest bonds to their own crystal, and are bonded to the other: 2 Zn of ZnWO₄ (from O to Si) and 2 O of ZnWO₄ (from Zn to Sr)."]}, "run_times": ["structure search with the learned potential PET-MAD and D3 (190 atoms): 705 s on 16 vCPUs (AMD EPYC).", "r²SCAN+rVV10 potentials and edges of a bulk crystal in our DFT code, 2 runs (12 to 20 atoms): 8 to 11 s each on 16 vCPUs (AMD EPYC, Intel Xeon).", "HSE06 band edges of a bulk crystal in our DFT code (20 atoms): 11 s on 60 vCPUs (AMD EPYC).", "HSE06 band edges of a bulk crystal in our DFT code (12 atoms): 9 s on 16 vCPUs (AMD EPYC).", "r²SCAN+rVV10 relaxation of a slab in our DFT code, 5 runs (70 to 190 atoms): 57 to 1,413 s each on 16 vCPUs (Intel Xeon).", "r²SCAN+rVV10 single point of a slab in our DFT code, 5 runs (70 to 190 atoms): 73 to 836 s each on 16 vCPUs (Intel Xeon)."]}